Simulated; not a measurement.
{"series": "Ions by the loss of Cl from InClₙ, in the gas", "what_changes": "the number of Cl ligands, n", "about": "These values are gathered from the members' own records, and the series may have further members that aren't given here. A pair of members is compared in the methods that have both. The methods disagree on it if two put it in opposite orders, each by more than any stated margin, and it's otherwise too close to tell if one is within that margin. Signs are counted likewise. A percentage is null where the mean size is within the margin. Agreement between methods doesn't show that they're right.", "quantities": [{"quantity": "the threshold at 0 K of dissociative attachment, with the electron on what is lost, in eV", "methods_and_checks": ["A threshold is the least energy that an electron has to bring for the parts at rest, with no barrier or resonance calculated, and a negative one means that the step gives out energy. Single points in PySCF, in a triple-zeta basis with diffuse functions (quadruple zeta for CCSD(T)), on ωB97X-D3(BJ) structures, with a shared spin–orbit shift and, unless the value is vertical, zero-point energy. A member may never have been made. Each ion has the lowest form that any start reached. Other isomers weren't searched for, and may lie lower. Thresholds of attachment aren't checked against measurements."], "members": [{"member": "e⁻ + InCl2 → InCl + Cl⁻", "ωB97M-V": -1.71, "PBE0-D3(BJ)": -1.6, "r²SCAN-D4": -1.52, "B2GP-PLYP-D3(BJ)": -1.75, "CCSD(T)": -1.76}, {"member": "e⁻ + InCl3 → InCl2 + Cl⁻", "ωB97M-V": 0.1, "PBE0-D3(BJ)": 0.07, "r²SCAN-D4": 0.03, "B2GP-PLYP-D3(BJ)": 0.08, "CCSD(T)": 0.15}], "agreement": {"margin": 0.05, "all methods": {"on_each_member's_sign": {"agree": 1, "disagree": 0, "too_close_to_tell": 1}, "on_each_pair's_order": {"agree": 1, "disagree": 0}}, "PBE0-D3(BJ) against ωB97M-V": {"on_each_member's_sign": {"agree": 2, "disagree": 0}, "on_each_pair's_order": {"agree": 1, "disagree": 0}, "mean_difference": 0.04, "mean_absolute_difference_as_percent_of_the_mean_size": 7.7, "mean_absolute_difference_in_changes_between_members_as_percent_of_their_mean_size": 7.7}, "r²SCAN-D4 against ωB97M-V": {"on_each_member's_sign": {"agree": 1, "disagree": 0, "too_close_to_tell": 1}, "on_each_pair's_order": {"agree": 1, "disagree": 0}, "mean_difference": 0.06, "mean_absolute_difference_as_percent_of_the_mean_size": 14.4, "mean_absolute_difference_in_changes_between_members_as_percent_of_their_mean_size": 14.4}, "B2GP-PLYP-D3(BJ) against ωB97M-V": {"on_each_member's_sign": {"agree": 2, "disagree": 0}, "on_each_pair's_order": {"agree": 1, "disagree": 0}, "mean_difference": -0.03, "mean_absolute_difference_as_percent_of_the_mean_size": 3.3, "mean_absolute_difference_in_changes_between_members_as_percent_of_their_mean_size": 1.1}, "CCSD(T) against ωB97M-V": {"on_each_member's_sign": {"agree": 2, "disagree": 0}, "on_each_pair's_order": {"agree": 1, "disagree": 0}, "mean_difference": 0.0, "mean_absolute_difference_as_percent_of_the_mean_size": 5.5, "mean_absolute_difference_in_changes_between_members_as_percent_of_their_mean_size": 5.5}}}]}